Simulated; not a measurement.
{"property": "wetting of a surface by a metal: the energies of its first pseudomorphic layers", "metal": "Ag", "substrate": "Rh(110)", "series": ["Whole layers on Rh(110), by the metal", "Whole layers of Ag, by the substrate"], "slab": "The slab was cut from the bulk crystal, and its lowest 3 atoms are held. Its cell has 11 atoms.", "method": "Plane-wave PAW DFT, with a dipole correction, a 18×13 k-mesh shifted off Γ and 0.15 eV of Gaussian smearing, from which the energies are extrapolated to none. r²SCAN+rVV10 (cutoff 450 eV) chose the structures. PBEsol (420 eV), rev-vdW-DF2 (420 eV) and RPBE (420 eV) relaxed those again wherever they give a value, with no wider search. Each of these has its own lattice constant. In the DFT code each final energy had a search for lower electronic states with collinear spins, which doesn't try every magnetic order. There is no spin–orbit, zero-point or thermal term, and no vibrations were calculated. The free atom is in each method's lowest state, which needn't be the real atom's.", "search": "Each layer has one atom in the face's smallest cell. It was relaxed from each deep hollow of the best stack so far. The stacks of two and three were also built whole on the clean slab, with each layer in either of its two deepest places, and relaxed. Each method then relaxed the best again from a shifted start with no symmetry, while the other places may be saddles. The buried layer began as the first, with its atom and the substrate's top one swapped. The face's smallest cell allows nothing with a longer period, such as a slightly denser or looser layer, a dislocation, a ripple, or an alloy or antiferromagnetic order within a layer, any of which could lie lower. The clean face is unreconstructed too, which favours wetting where the real one reconstructs.", "definitions": "A layer's energy is the best stack's with it less the best without it, for each atom, over the unstrained bulk metal. If the first is negative, a whole layer is lower than large islands on this bare surface, so the metal wets it in equilibrium. If it's positive, this pseudomorphic layer alone doesn't wet.", "known_errors": "This method missed our own mark against measurements. In r²SCAN+rVV10 the first layer's sign gave the observed growth in 29 of 35 pairs, and wrongly said 'wets' in 1 and 'does not wet' in 5, while guessing that metals alone are wetted gets 29. Most of the latter misses are cobalt's. Real growth needn't be in equilibrium, and no nitride or carbide was among those pairs. On twelve of their own faces, metals' layers, which should be zero, were within 0.04 eV of it (about 1% of their cohesive energies). The smallest cell can hold a layer that isn't stable. ", "doubts": ["Some of these results are doubtful; see the notes after them."], "layers'_energies_over_the_bulk_metal_eV": {"layer 1": {"r²SCAN+rVV10": -0.44, "PBEsol": -0.48, "rev-vdW-DF2": -0.48, "RPBE": -0.43}, "layer 2": {"r²SCAN+rVV10": -0.02, "PBEsol": -0.02, "rev-vdW-DF2": -0.01, "RPBE": 0.02}, "layer 3": {"r²SCAN+rVV10": 0.05, "PBEsol": 0.06, "rev-vdW-DF2": 0.05, "RPBE": 0.07}}, "agreement_on_the_sign": {"layer 1": "all 4 methods agree", "layer 2": "too close to tell, as a value is within 0.04 eV of zero", "layer 3": "all 4 methods agree"}, "first_layer's_change_of_the_surface_energy_J_per_m2": {"r²SCAN+rVV10": -0.7, "PBEsol": -0.76, "rev-vdW-DF2": -0.75, "RPBE": -0.65}, "first_layer's_binding_against_free_atoms_eV": {"r²SCAN+rVV10": 3.61, "PBEsol": 3.57, "rev-vdW-DF2": 3.24, "RPBE": 2.44}, "first_layer_buried_under_the_substrate's_top_layer_over_lying_on_it_eV": {"r²SCAN+rVV10": 1.27, "PBEsol": 1.34, "rev-vdW-DF2": 1.3, "RPBE": 1.27}, "free_atom's_unpaired_electrons": {"r²SCAN+rVV10": 1.0, "PBEsol": 1.0, "rev-vdW-DF2": 1.0, "RPBE": 1.0}, "bulk_metal_cohesive_energy_eV": {"r²SCAN+rVV10": 3.17, "PBEsol": 3.09, "rev-vdW-DF2": 2.77, "RPBE": 2.02}, "in_r²SCAN+rVV10": {"surface_cell_ang": [[2.679, 0.0], [0.0, 3.788]], "bulk_metal": "fcc, with a = 4.077 Å", "principal_strains_of_the_layers_percent": {"against its own fcc (110)": [-7.1, -7.1]}, "clean_slab": {"work_function_eV": 4.58}, "with 1 layer": {"neighbours_beneath_from_the_first_layer_up": ["4 Rh at 2.80 Å and 1 Rh at 2.86 Å, and straight above Rh at a depth of 2.86 Å"], "bader_charges_from_the_first_layer_up_e": [0.03], "Hirshfeld_moments_from_the_first_layer_up_muB": [0.0], "top_layer's_d_band_centre_within_-10_to_8_eV_of_the_Fermi_level_eV": -3.98, "work_function_eV": 4.46, "atoms_ang": ["Rh 0.000 0.000 2.000", "Rh 1.339 1.894 3.339", "Rh 0.000 0.000 4.679", "Rh 1.339 1.894 6.034", "Rh 0.000 0.000 7.346", "Rh 1.339 1.894 8.694", "Rh 0.000 0.000 10.034", "Rh 1.339 1.894 11.357", "Rh 0.000 0.000 12.697", "Rh 1.339 1.894 14.047", "Rh 0.000 0.000 15.341", "Ag 1.339 1.894 16.906"]}, "with 2 layers": {"neighbours_beneath_from_the_first_layer_up": ["2 Rh at 2.80 Å, 2 Rh at 2.81 Å and 1 Rh at 2.86 Å, and straight above Rh at a depth of 2.86 Å", "4 Ag at 2.78 Å and 1 Rh at 3.11 Å, and straight above Rh at a depth of 3.10 Å"], "bader_charges_from_the_first_layer_up_e": [0.02, 0.02], "Hirshfeld_moments_from_the_first_layer_up_muB": [0.0, 0.0], "top_layer's_d_band_centre_within_-10_to_8_eV_of_the_Fermi_level_eV": -4.31, "work_function_eV": 4.17, "atoms_ang": ["Rh 0.000 0.000 2.000", "Rh 1.339 1.894 3.339", "Rh 0.000 0.000 4.679", "Rh 1.340 1.894 6.037", "Rh 0.000 0.000 7.339", "Rh 1.340 1.894 8.693", "Rh 0.001 0.000 10.039", "Rh 1.340 1.894 11.347", "Rh 0.001 0.000 12.711", "Rh 1.340 1.894 14.047", "Rh 0.001 0.000 15.330", "Ag 1.340 1.894 16.907", "Ag 2.679 3.788 18.435"]}, "with 3 layers": {"neighbours_beneath_from_the_first_layer_up": ["4 Rh at 2.79 Å and 1 Rh at 2.85 Å, and straight above Rh at a depth of 2.85 Å", "4 Ag at 2.82 Å and 1 Rh at 3.15 Å, and straight above Rh at a depth of 3.15 Å", "4 Ag at 2.80 Å and 1 Ag at 3.17 Å, and straight above Ag at a depth of 3.17 Å"], "bader_charges_from_the_first_layer_up_e": [0.03, 0.02, 0.0], "Hirshfeld_moments_from_the_first_layer_up_muB": [0.0, 0.0, 0.0], "top_layer's_d_band_centre_within_-10_to_8_eV_of_the_Fermi_level_eV": -4.36, "work_function_eV": 4.25, "atoms_ang": ["Rh 0.000 0.000 2.000", "Rh 1.339 1.894 3.339", "Rh 0.000 0.000 4.679", "Rh 1.339 1.894 6.033", "Rh 0.000 0.000 7.342", "Rh 1.340 1.894 8.695", "Rh 0.000 0.000 10.033", "Rh 1.340 1.894 11.352", "Rh 0.000 0.000 12.704", "Rh 1.340 1.894 14.044", "Rh 0.000 0.000 15.340", "Ag 1.340 1.894 16.897", "Ag 2.679 3.788 18.494", "Ag 4.018 5.682 20.068"]}, "with the buried layer": {"top_atoms_ang": ["Rh 0.000 0.000 12.690", "Rh 1.339 1.894 14.025", "Ag 0.000 0.000 15.513", "Rh 1.339 1.894 16.838"]}}, "notes_on_the_results": {"doubts": ["The clean slab is magnetic in r²SCAN+rVV10, which may be an artefact, and the energies there include whatever of that magnetism the metal quenches."]}, "run_times": ["r²SCAN+rVV10 relaxation of a bulk metal in the DFT code, 2 runs (1 atoms): 8 to 9 s each on 8 vCPUs (AMD EPYC).", "r²SCAN+rVV10 relaxation of a clean slab (11 atoms): 296 s on 16 vCPUs (AMD EPYC).", "r²SCAN+rVV10 relaxation of whole layers, with the search for lower states, in the DFT code, 16 runs (12 to 14 atoms): 265 to 939 s each on 8 vCPUs (AMD EPYC, AMD EPYC 9755, Intel Xeon).", "r²SCAN+rVV10 relaxation of whole layers from a shifted start, with no symmetry, in the DFT code, 4 runs (12 to 14 atoms): 130 to 151 s each on 8 vCPUs (AMD EPYC).", "PBEsol relaxation of a bulk metal in the DFT code, 2 runs (1 atoms): 8 s each on 8 vCPUs (AMD EPYC).", "PBEsol relaxation of a clean slab (11 atoms): 32 s on 16 vCPUs (AMD EPYC).", "PBEsol relaxation of whole layers, with the search for lower states, in the DFT code, 4 runs (12 to 14 atoms): 90 to 139 s each on 8 vCPUs (AMD EPYC).", "PBEsol relaxation of whole layers from a shifted start, with no symmetry, in the DFT code, 4 runs (12 to 14 atoms): 48 to 104 s each on 8 vCPUs (AMD EPYC).", "rev-vdW-DF2 relaxation of a bulk metal in the DFT code, 2 runs (1 atoms): 6 to 8 s each on 8 vCPUs (AMD EPYC).", "rev-vdW-DF2 relaxation of a clean slab (11 atoms): 38 s on 16 vCPUs (AMD EPYC).", "rev-vdW-DF2 relaxation of whole layers, with the search for lower states, in the DFT code, 4 runs (12 to 14 atoms): 97 to 111 s each on 8 vCPUs (AMD EPYC).", "rev-vdW-DF2 relaxation of whole layers from a shifted start, with no symmetry, in the DFT code, 4 runs (12 to 14 atoms): 57 to 129 s each on 8 vCPUs (AMD EPYC).", "RPBE relaxation of a bulk metal in the DFT code, 2 runs (1 atoms): 8 s each on 8 vCPUs (AMD EPYC).", "RPBE relaxation of a clean slab (11 atoms): 40 s on 16 vCPUs (AMD EPYC).", "RPBE relaxation of whole layers, with the search for lower states, in the DFT code, 4 runs (12 to 14 atoms): 96 to 139 s each on 8 vCPUs (AMD EPYC).", "RPBE relaxation of whole layers from a shifted start, with no symmetry, in the DFT code, 4 runs (12 to 14 atoms): 48 to 88 s each on 8 vCPUs (AMD EPYC).", "r²SCAN+rVV10 single point of a clean slab, with the search for lower states, in the DFT code (11 atoms): 188 s on 16 vCPUs (AMD EPYC).", "r²SCAN+rVV10 states of a free atom in the DFT code (1 atoms): 28 s on 8 vCPUs (AMD EPYC).", "PBEsol single point of a clean slab, with the search for lower states, in the DFT code (11 atoms): 56 s on 16 vCPUs (AMD EPYC).", "PBEsol states of a free atom in the DFT code (1 atoms): 9 s on 8 vCPUs (AMD EPYC).", "rev-vdW-DF2 single point of a clean slab, with the search for lower states, in the DFT code (11 atoms): 64 s on 16 vCPUs (AMD EPYC).", "rev-vdW-DF2 states of a free atom in the DFT code (1 atoms): 23 s on 8 vCPUs (AMD EPYC).", "RPBE single point of a clean slab, with the search for lower states, in the DFT code (11 atoms): 69 s on 16 vCPUs (AMD EPYC).", "RPBE states of a free atom in the DFT code (1 atoms): 10 s on 8 vCPUs (AMD EPYC)."]}